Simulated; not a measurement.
{"series": "Ordered monolayers: R = 11-aminoundecyl; bare Mo(110); 4.09 molecules per nm²", "what_changes": "the head", "about": "These values are gathered from the members' own records, and the series may have further members that aren't given here. A pair of members is compared in the methods that have both. The methods disagree on it if two put it in opposite orders, each by more than any stated margin, and it's otherwise too close to tell if one is within that margin. Signs are counted likewise. A percentage is null where the mean size is within the margin. Agreement between methods doesn't show that they're right.", "quantities": [{"quantity": "the energy of the equation, per molecule, in eV", "methods_and_checks": ["Plane-wave PAW DFT in VASP 6.6.1, at 0 K with no vibrations. rev-vdW-DF2 relaxed the structures, and r²SCAN+rVV10, optB88-vdW and BEEF-vdW are single points on those. These calculations missed our marks against measured monolayers, as their changes of work function are off by 69 to 87%, mostly too negative, and their energies are unchecked. A second, harder search of 55 random layers found a packing over 0.1 eV lower for 3 of them, by up to 0.3 eV (16%). It moved their changes of work function, which depend strongly on the packing, by about 0.14 eV (12%) on average, and by up to 1.6 eV."], "members": [{"member": "R–COOH → RCOO* + ½ H₂", "note": "A carboxylate has bent over, and binds through its carbon too, with two single C–O bonds. Its dipole is unlike the upright form's.", "rev-vdW-DF2": -3.25, "r²SCAN+rVV10": -3.41, "optB88-vdW": -3.67, "BEEF-vdW": -2.41}, {"member": "R–PO(OH)₂ → RPO₃H* + ½ H₂", "rev-vdW-DF2": -3.68, "r²SCAN+rVV10": -3.89, "optB88-vdW": -4.18, "BEEF-vdW": -3.08}, {"member": "R–SH → RS* + ½ H₂", "rev-vdW-DF2": -3.45, "r²SCAN+rVV10": -3.66, "optB88-vdW": -3.76, "BEEF-vdW": -2.97}], "agreement": {"margin": 0.1, "all methods": {"on_each_member's_sign": {"agree": 3, "disagree": 0}, "on_each_pair's_order": {"agree": 2, "disagree": 0, "too_close_to_tell": 1}}, "r²SCAN+rVV10 against rev-vdW-DF2": {"on_each_member's_sign": {"agree": 3, "disagree": 0}, "on_each_pair's_order": {"agree": 3, "disagree": 0}, "mean_difference": -0.193, "mean_absolute_difference_as_percent_of_the_mean_size": 5.6, "mean_absolute_difference_in_changes_between_members_as_percent_of_their_mean_size": 11.6}, "optB88-vdW against rev-vdW-DF2": {"on_each_member's_sign": {"agree": 3, "disagree": 0}, "on_each_pair's_order": {"agree": 2, "disagree": 0, "too_close_to_tell": 1}, "mean_difference": -0.41, "mean_absolute_difference_as_percent_of_the_mean_size": 11.8, "mean_absolute_difference_in_changes_between_members_as_percent_of_their_mean_size": 44.2}, "BEEF-vdW against rev-vdW-DF2": {"on_each_member's_sign": {"agree": 3, "disagree": 0}, "on_each_pair's_order": {"agree": 3, "disagree": 0}, "mean_difference": 0.64, "mean_absolute_difference_as_percent_of_the_mean_size": 18.5, "mean_absolute_difference_in_changes_between_members_as_percent_of_their_mean_size": 83.7}}}, {"quantity": "the change of work function, in eV", "methods_and_checks": ["Plane-wave PAW DFT in VASP 6.6.1, at 0 K with no vibrations. rev-vdW-DF2 relaxed the structures, and r²SCAN+rVV10, optB88-vdW and BEEF-vdW are single points on those. These calculations missed our marks against measured monolayers, as their changes of work function are off by 69 to 87%, mostly too negative, and their energies are unchecked. A second, harder search of 55 random layers found a packing over 0.1 eV lower for 3 of them, by up to 0.3 eV (16%). It moved their changes of work function, which depend strongly on the packing, by about 0.14 eV (12%) on average, and by up to 1.6 eV."], "members": [{"member": "R–COOH → RCOO* + ½ H₂", "note": "A carboxylate has bent over, and binds through its carbon too, with two single C–O bonds. Its dipole is unlike the upright form's.", "rev-vdW-DF2": -1.79, "r²SCAN+rVV10": -1.84, "optB88-vdW": -1.72, "BEEF-vdW": -1.59}, {"member": "R–PO(OH)₂ → RPO₃H* + ½ H₂", "rev-vdW-DF2": -2.91, "r²SCAN+rVV10": -3.02, "optB88-vdW": -2.88, "BEEF-vdW": -2.75}, {"member": "R–SH → RS* + ½ H₂", "rev-vdW-DF2": -2.45, "r²SCAN+rVV10": -2.52, "optB88-vdW": -2.42, "BEEF-vdW": -2.28}], "agreement": {"margin": 0.3, "all methods": {"on_each_member's_sign": {"agree": 3, "disagree": 0}, "on_each_pair's_order": {"agree": 3, "disagree": 0}}, "r²SCAN+rVV10 against rev-vdW-DF2": {"on_each_member's_sign": {"agree": 3, "disagree": 0}, "on_each_pair's_order": {"agree": 3, "disagree": 0}, "mean_difference": -0.0767, "mean_absolute_difference_as_percent_of_the_mean_size": 3.2, "mean_absolute_difference_in_changes_between_members_as_percent_of_their_mean_size": 5.4}, "optB88-vdW against rev-vdW-DF2": {"on_each_member's_sign": {"agree": 3, "disagree": 0}, "on_each_pair's_order": {"agree": 3, "disagree": 0}, "mean_difference": 0.0433, "mean_absolute_difference_as_percent_of_the_mean_size": 1.8, "mean_absolute_difference_in_changes_between_members_as_percent_of_their_mean_size": 3.6}, "BEEF-vdW against rev-vdW-DF2": {"on_each_member's_sign": {"agree": 3, "disagree": 0}, "on_each_pair's_order": {"agree": 3, "disagree": 0}, "mean_difference": 0.177, "mean_absolute_difference_as_percent_of_the_mean_size": 7.4, "mean_absolute_difference_in_changes_between_members_as_percent_of_their_mean_size": 3.6}}}]}